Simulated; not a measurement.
{"formula": "Ru2Zn3", "space_group": "P4_132", "property": "plasma frequency and Fermi velocity", "method": {"name": "r²SCAN", "program": "The DFT code and BoltzTraP2 26.3.1", "known_error": "In our tests on 28 metals, its plasma frequencies missed the measured ones by 13% in the median and were mostly too high, most of all in the magnets Fe and FeSn, at 1.7 and 2.6 times the measured."}, "notes": ["BoltzTraP2 interpolated the bands from 85 irreducible k-points. The sums over the Fermi surface are at 300 K, without spin–orbit coupling. The plasma frequency is Drude's, unscreened. All electrons are taken to have one mean free path λ, which isn't calculated. Correlations that make electrons heavier are left out."], "values": {"plasma_frequency_eV": 2.49, "rms_fermi_velocity_1e5_m_per_s": 2.89, "resistivity_times_mean_free_path_1e-16_ohm_m2": 25.1}, "structure": {"cell": {"a": 6.569}, "sites": [["Ru", "8c", 0.0693, 0.0693, 0.0693], ["Zn", "12d", 0.125, 0.2085, 0.4585]], "relaxed_in": "r²SCAN", "starting_structure": "a guess, made by putting other elements into another crystal's structure, and relaxing or resizing it with learned potentials"}, "ground_state": {"method": "r²SCAN", "program": "dft", "energy_above_hull_meV_per_atom": 20, "magnetic_order": "none"}, "notes_on_the_results": {"notes": ["On their own k-mesh, these sums have 0.40 states per eV and atom at the Fermi level."]}, "run_times": {"this_property": ["r²SCAN single point with band energies (20 atoms, 256 k-points, bands at 19 k-points): 41 s on 4 vCPUs (Intel Xeon).", "r²SCAN single point with band energies, 4 runs (20 atoms, 256 k-points): from 7 s (bands at 40 k-points) to 2.0 min (bands at 320 k-points) on 16 vCPUs, summing to 4.2 min.", "BoltzTraP2, band interpolation and Boltzmann transport, 3 runs (20 atoms, 9 bands): from 2 s (19 irreducible k-points) to 3 s (40 irreducible k-points) on 4 vCPUs (AMD EPYC), summing to 7 s.", "Together these used 71 vCPU-minutes."]}}